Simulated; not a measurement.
{"formula": "Ca3Y2Sb3O14", "space_group": "C2/m", "property": "band gap", "method": {"name": "HSE06, without phonons or spin–orbit coupling", "program": "dft", "known_error": "In our tests HSE06 and r²SCAN disagreed on which magnets are half-metals, as on Co₂MnSi and Co₂FeSi, and we have no test of one spin's gap against measurement."}, "notes": ["HSE06 exaggerates a metal's splitting of the spins, and can make a half-metal of one that really has no such gap, or no moments.", "The calculation keeps the crystal's symmetry, so it could miss a gap that needs orbitals or charges to order, or atoms to pair.", "The remaining notes are on the crystal's structure and ground state.", "Without a U, r²SCAN can turn an insulating oxide or halide with moments into a metal.", "r²SCAN can give a metal moments that are too large, or that the real one lacks, and can choose the wrong order."], "caution": "The crystal's structure or ground state is in some doubt; see the notes after the results.", "structure": {"cell": {"a": 12.803, "b": 7.421, "c": 7.33, "beta": 124.38}, "sites": [["Ca", "2a", 0, 0, 0], ["Ca", "2b", 0, 0.5, 0], ["Ca", "2c", 0, 0, 0.5], ["Y", "4f", 0.25, 0.25, 0.5], ["Sb", "2d", 0, 0.5, 0.5], ["Sb", "4e", 0.25, 0.25, 0], ["O", "4i", 0.1282, 0, 0.3892], ["O", "4i", 0.187, 0, 0.9117], ["O", "4i", 0.3956, 0, 0.6179], ["O", "8j", 0.1088, 0.2977, 0.6884], ["O", "8j", 0.1435, 0.2654, 0.1121]], "relaxed_in": "r²SCAN", "starting_structure": "a guess, made by putting other elements into another crystal's structure, and relaxing or resizing it with learned potentials"}, "values": {"band_gap_eV": 0.0, "gap_of_one_spin_eV": 4.63, "sizes_of_the_largest_moments_within_atomic_spheres_μB": {"O": 0.34}}, "ground_state": {"method": "r²SCAN", "program": "dft", "energy_above_hull_meV_per_atom": 54, "band_gap_eV": 0.0, "band_gap_with_spin_orbit_eV": 0.0, "magnetic_order": "ferromagnetic"}, "notes_on_the_results": {"notes": ["The bands touch, cross or nearly do, so any gap is under 0.05 eV.", "The band edges aren't followed once the gap has closed, so how far the bands overlap or have crossed is unknown.", "It is a half-metal in HSE06: the majority spin has a gap of 4.63 eV, with the Fermi level about 0.3 eV above the gap's lower edge.", "In r²SCAN it is a half-metal too.", "The remaining notes are on the crystal's structure and ground state.", "The ground state's Fermi level lies about 0.2 eV below a gap of about 3.3 eV, with 1 hole between them for every 22 atoms. A functional without exact exchange, or a high symmetry, can spread out a carrier that the real crystal traps."]}, "run_times": {"this_property": ["HSE06 single point with band energies, 3 runs (22 atoms, 60 k-points, spin-polarised): from 12 min (bands at 8 k-points) to 21 min (bands at 15 k-points) on 16 vCPUs (AMD EPYC), summing to 50 min."]}}